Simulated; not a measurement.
{"material": "P6₃/mmc PtSn(10-10) on P-6m2 InSe(0001)", "family": "metals on semiconductors and insulators", "design": {"substrate": "InSe P-6m2", "film": "PtSn", "fit": 1}, "method": "One abrupt interface between two stoichiometric slabs in vacuum, at 0 K, with the film strained to the substrate. Indices are on the axes of each space group's standard setting. Each crystal was relaxed beforehand in r²SCAN+rVV10 in VASP. The learned potential PET-MAD ranked its faces and endings, and with D3 chose the arrangement, and but for magnetic metals and some other magnets set the film's thinning and inner displacements and each slab's far face, which DFT holds as they are. r²SCAN+rVV10 in our DFT code (PAW, 480 eV, dipole correction) relaxed up to 6 Å on each side of the interface, and the same atoms of each slab alone, for up to three pairs of endings. The values are those of the pair with the highest work of separation less the cost of its two cuts, which is the potential's less what the bare slabs gain in DFT. Band edges are those of the unstrained bulk crystals in HSE06, plus any spin–orbit shift from r²SCAN in VASP, lined up by the atoms' potentials in each slab's middle, and followed to the interface along any field there.", "check_against_measurements": {"summary": "The barriers were compared with published measurements on 249 pairs, whatever face was measured and with a pair's two barriers related by its measured gap, and were 0.45 eV off for electrons and 0.53 for holes (root mean square), with the largest misses on wide gaps. Their differences between two substrates under one metal beat predicting none, though for electrons only narrowly without the gaps of over 5 eV, but those between two metals on one substrate didn't: they were 0.44 eV off against 0.38, though 70% of those measured at 0.2 eV or more had the right sign. The works were compared with those of 62 pairs, mostly from liquid drops on ceramics or glass and then raised by 28% (the median by which the solid metals' calculated surface energies exceed their liquids' measured surface tensions), and were 0.76 J/m² too high on average, most of all on nitrides, SiC and diamond, and their differences were worse than predicting none (1.04 against 0.54 J/m²). The dipole is unchecked. Where two metals' barriers were calculated to differ by 0.65 eV or more, the measured difference was typically a third of that, so a ranking of metals is the calculation's, and may not hold in real contacts. The 25 electron barriers that were calculated at 0.6 eV or less, with 1.5 eV or more for holes, were 0.5 eV too low on average. About a fifth of the library was added after this comparison: most of its magnets, ordered alloys and semimetals, every crystal of over 24 atoms, and those with Pr, Nd or a noble gas. Eleven electron barriers with those metals, seven of them Cr's, were then 0.77 eV off, or 0.43 without Cr on BN, which was 2.2 eV too low. Three more were stopped unfinished.", "properties": {"electron barrier": {"bar": "missed, with an error in a change of substrate of 0.63 eV, against a bar of 0.40 and 1.31 for predicting no change", "least_change_taken_as_resolved": "0.65 eV"}, "hole barrier": {"bar": "missed, with an error in a change of substrate of 0.80 eV, against a bar of 0.40 and 1.71 for predicting no change", "least_change_taken_as_resolved": "0.8 eV"}}, "failed": {"a barrier's change between two metals on one substrate": "an error of 0.44 eV, against a bar of 0.40 and 0.38 for predicting no change", "work of separation": "an error in a change of 1.04 J/m², against a bar of 0.45 and 0.54 for predicting no change"}}, "known_limit": "Against measurements of liquid metals on crystals with a gap, this method's works of separation did worse than predicting no change. They are those of ideal, clean faces, and can be many times the measured ones, above all on diamond, SiC and nitrides.", "warnings": ["Nothing tests how far the two crystals would react in time, or whether this interface could be grown. Other faces, endings or oxygen contents can give very different values."], "caution": "Some of these results are doubtful; see the notes after them.", "substrate": {"formula": "InSe", "space_group": "P-6m2", "lattice_lengths_A": [4.026, 4.026, 16.891], "face": "(0001)", "cells_in_the_ending": 1, "outer_planes_before_relaxing": "Se, In at 1.3 Å", "on_the_relaxed_bare_face": "each element's outermost atom lies at a depth of 0.0 Å for Se and 1.3 Å for In", "hse06_gap_eV": 1.1, "r2scan_rvv10_gap_without_spin_orbit_coupling_eV": 0.79, "spin_orbit_coupling_included": true, "bare_ionisation_energy_eV": 5.66, "bare_electron_affinity_eV": 4.56}, "film": {"formula": "PtSn", "space_group": "P6_3/mmc", "lattice_lengths_A": [4.128, 4.128, 5.466], "face": "(10-10)", "cells_in_the_ending": 1, "outer_planes_before_relaxing": "Sn, Pt₂ at 1.2 Å, Sn at 2.4 Å", "on_the_relaxed_bare_face": "each element's outermost atom lies at a depth of 0.0 Å for Sn and 1.3 Å for Pt", "note": "The lattice lengths are the unstrained crystal's, and the bare levels the strained film's.", "bare_work_function_eV": 4.56}, "fit": "4 cells of PtSn(10-10) on 6 of InSe(0001), with [1-210] along [11-20], in 84.2 Å² and 160 atoms; the film is strained by −2.5% and −4.3% in the plane and +3.9% along its normal", "values": {"electron_barrier_eV": -0.1, "hole_barrier_eV": 1.2, "work_of_separation_J_per_m2": 0.31, "shortest_distance_across_A": 3.04, "interface_dipole_eV": 0.1}, "standard_errors": {"electron_barrier_eV": 0.2, "hole_barrier_eV": 0.2, "interface_dipole_eV": 0.2}, "definitions": {"electron_barrier_eV": "The substrate's conduction edge less the Fermi level.", "hole_barrier_eV": "The Fermi level less the substrate's valence edge.", "work_of_separation_J_per_m2": "The energy to part the interface into two relaxed slabs, with the film still strained.", "shortest_distance_across_A": "The shortest distance between an atom of the substrate and one of the film.", "interface_dipole_eV": "How far joining raises the film's levels against the substrate's, from where a common vacuum level puts them.", "standard_errors": "Rough allowances for tied endings, a field in a slab, charge in r²SCAN's bands or a semimetal's gap on the k-mesh. They aren't statistical, and leave out the method's own error."}, "search": ["the learned potential PET-MAD, with D3's dispersion, relaxed 32 placings, and has a work of separation of 0.42 J/m² for this one", "InSe ends, before relaxing and in one cell of its face, in Se, In at 1.3 Å", "PtSn ends, before relaxing and in one cell of its face, in Sn, Pt₂ at 1.2 Å, Sn at 2.4 Å"], "other_endings": [], "bonding": "shortest distance across 3.04 Å (Sn–Se, the film's atom first); contacts within 1.17 times their covalent radii and 0.7 Å of both atoms' shortest: none", "structure": {"cell_A": [[4.026, 0.0, 0.0], [0.0, 20.92, 0.0], [0.0, 0.0, 60.48]], "symbols": "Se In In Se Se In In Se Se In In Se Se In In Se Se In In Se Se In In Se Se In In Se Se In In Se Se In In Se Se In In Se Se In In Se Se In In Se Se In In Se Se In In Se Se In In Se Se In In Se Se In In Se Se In In Se Se In In Se Se In In Se Se In In Se Se In In Se Se In In Se Se In In Se Sn Pt Pt Sn Sn Pt Pt Sn Sn Pt Pt Sn Sn Pt Pt Sn Sn Pt Pt Sn Sn Pt Pt Sn Sn Pt Pt Sn Sn Pt Pt Sn Sn Pt Pt Sn Sn Pt Pt Sn Sn Pt Pt Sn Sn Pt Pt Sn Sn Pt Pt Sn Sn Pt Pt Sn Sn Pt Pt Sn Sn Pt Pt Sn", "substrate_atoms": 96, "positions_from_the_learned_potential_A": [[0.0, 0.01, 6.8], [0.0, 2.33, 8.07], [0.0, 2.32, 10.86], [0.0, 0.0, 12.13], [2.01, 1.16, 15.25], [0.0, 0.0, 16.52], [0.0, 0.0, 19.3], [2.01, 1.16, 20.57], [0.0, 0.0, 23.69], [0.0, 2.32, 24.96], [0.0, 2.32, 27.75], [0.0, 0.0, 29.02], [2.01, 1.16, 32.14], [4.03, 0.0, 33.39], [4.02, 0.06, 36.19], [2.01, 1.15, 37.54], [2.02, 3.49, 6.8], [2.02, 5.82, 8.07], [2.01, 5.81, 10.86], [2.01, 3.49, 12.13], [0.0, 4.65, 15.25], [2.01, 3.49, 16.52], [2.01, 3.49, 19.3], [0.0, 4.65, 20.57], [2.01, 3.49, 23.69], [2.01, 5.81, 24.96], [2.01, 5.81, 27.75], [2.01, 3.49, 29.02], [0.0, 4.65, 32.14], [2.01, 3.49, 33.42], [2.02, 3.5, 36.24], [0.01, 4.64, 37.56], [0.0, 6.98, 6.8], [0.0, 9.3, 8.07], [0.0, 9.3, 10.86], [0.0, 6.97, 12.13], [2.01, 8.14, 15.25], [0.0, 6.97, 16.52], [0.0, 6.97, 19.3], [2.01, 8.14, 20.57], [0.0, 6.97, 23.69], [0.0, 9.3, 24.96], [0.0, 9.3, 27.75], [0.0, 6.97, 29.02], [2.01, 8.14, 32.14], [0.0, 6.96, 33.4], [0.01, 6.93, 36.2], [2.03, 8.12, 37.49], [2.02, 10.47, 6.8], [2.02, 12.79, 8.07], [2.01, 12.78, 10.86], [2.01, 10.46, 12.13], [0.0, 11.62, 15.25], [2.01, 10.46, 16.52], [2.01, 10.46, 19.3], [0.0, 11.62, 20.57], [2.01, 10.46, 23.69], [2.01, 12.78, 24.96], [2.01, 12.78, 27.75], [2.01, 10.46, 29.02], [0.0, 11.62, 32.14], [2.01, 10.46, 33.38], [2.04, 10.41, 36.17], [0.02, 11.61, 37.46], [0.0, 13.95, 6.8], [0.0, 16.28, 8.07], [0.0, 16.27, 10.86], [0.0, 13.95, 12.13], [2.01, 15.11, 15.25], [0.0, 13.95, 16.52], [0.0, 13.95, 19.3], [2.01, 15.11, 20.57], [0.0, 13.95, 23.69], [0.0, 16.27, 24.96], [0.0, 16.27, 27.75], [0.0, 13.95, 29.02], [2.01, 15.11, 32.14], [0.0, 13.96, 33.4], [0.01, 13.99, 36.22], [2.02, 15.1, 37.59], [2.02, 17.44, 6.8], [2.02, 19.76, 8.07], [2.01, 19.76, 10.86], [2.01, 17.43, 12.13], [0.0, 18.6, 15.25], [2.01, 17.43, 16.52], [2.01, 17.43, 19.3], [0.0, 18.6, 20.57], [2.01, 17.43, 23.69], [2.01, 19.76, 24.96], [2.01, 19.76, 27.75], [2.01, 17.43, 29.02], [0.0, 18.6, 32.14], [2.01, 17.43, 33.39], [2.02, 17.35, 36.19], [0.0, 18.59, 37.43], [1.86, 10.06, 53.68], [3.87, 11.39, 52.45], [3.88, 8.74, 52.44], [1.86, 7.44, 51.19], [3.88, 10.06, 50.08], [1.86, 11.37, 48.79], [1.86, 8.75, 48.8], [3.88, 7.45, 47.51], [1.87, 10.06, 46.39], [3.88, 11.37, 45.11], [3.88, 8.76, 45.12], [1.87, 7.44, 43.85], [3.87, 10.06, 42.73], [1.86, 11.34, 41.47], [1.86, 8.77, 41.48], [3.88, 7.43, 40.29], [1.86, 4.83, 53.68], [3.87, 6.16, 52.45], [3.88, 3.51, 52.44], [1.86, 2.21, 51.19], [3.88, 4.83, 50.08], [1.86, 6.14, 48.79], [1.86, 3.52, 48.8], [3.88, 2.22, 47.51], [1.87, 4.83, 46.39], [3.88, 6.14, 45.12], [3.88, 3.52, 45.12], [1.87, 2.22, 43.83], [3.88, 4.83, 42.74], [1.87, 6.12, 41.48], [1.87, 3.55, 41.47], [3.88, 2.26, 40.24], [1.86, 20.52, 53.68], [3.87, 0.93, 52.45], [3.88, 19.2, 52.44], [1.86, 17.9, 51.19], [3.88, 20.52, 50.08], [1.86, 0.91, 48.79], [1.86, 19.21, 48.8], [3.88, 17.91, 47.51], [1.87, 20.52, 46.39], [3.88, 0.9, 45.1], [3.88, 19.21, 45.1], [1.87, 17.9, 43.82], [3.88, 20.53, 42.71], [1.87, 0.91, 41.46], [1.86, 19.25, 41.44], [3.87, 17.92, 40.31], [1.86, 15.29, 53.68], [3.87, 16.62, 52.45], [3.88, 13.97, 52.44], [1.86, 12.67, 51.19], [3.88, 15.29, 50.08], [1.86, 16.6, 48.79], [1.86, 13.98, 48.8], [3.88, 12.68, 47.51], [1.87, 15.29, 46.39], [3.88, 16.6, 45.1], [3.88, 13.99, 45.1], [1.86, 12.69, 43.83], [3.87, 15.29, 42.71], [1.85, 16.58, 41.43], [1.85, 14.0, 41.43], [3.87, 12.64, 40.31]], "relaxed_positions_A": [[0.0, 0.01, 6.8], [0.0, 2.33, 8.07], [0.0, 2.32, 10.86], [0.0, 0.0, 12.13], [2.01, 1.16, 15.25], [0.0, 0.0, 16.52], [0.0, 0.0, 19.3], [2.01, 1.16, 20.57], [0.0, 0.0, 23.69], [0.0, 2.32, 24.96], [0.0, 2.32, 27.75], [0.0, 0.0, 29.02], [2.01, 1.16, 32.14], [4.02, 0.01, 33.39], [4.02, 0.06, 36.16], [2.01, 1.15, 37.48], [2.02, 3.49, 6.8], [2.02, 5.82, 8.07], [2.01, 5.81, 10.86], [2.01, 3.49, 12.13], [0.0, 4.65, 15.25], [2.01, 3.49, 16.52], [2.01, 3.49, 19.3], [0.0, 4.65, 20.57], [2.01, 3.49, 23.69], [2.01, 5.81, 24.96], [2.01, 5.81, 27.75], [2.01, 3.49, 29.02], [0.0, 4.65, 32.14], [2.01, 3.49, 33.42], [2.01, 3.5, 36.23], [-0.0, 4.66, 37.52], [0.0, 6.98, 6.8], [0.0, 9.3, 8.07], [0.0, 9.3, 10.86], [0.0, 6.97, 12.13], [2.01, 8.14, 15.25], [0.0, 6.97, 16.52], [0.0, 6.97, 19.3], [2.01, 8.14, 20.57], [0.0, 6.97, 23.69], [0.0, 9.3, 24.96], [0.0, 9.3, 27.75], [0.0, 6.97, 29.02], [2.01, 8.14, 32.14], [-0.0, 6.97, 33.4], [-0.0, 6.95, 36.17], [2.01, 8.13, 37.44], [2.02, 10.47, 6.8], [2.02, 12.79, 8.07], [2.01, 12.78, 10.86], [2.01, 10.46, 12.13], [0.0, 11.62, 15.25], [2.01, 10.46, 16.52], [2.01, 10.46, 19.3], [0.0, 11.62, 20.57], [2.01, 10.46, 23.69], [2.01, 12.78, 24.96], [2.01, 12.78, 27.75], [2.01, 10.46, 29.02], [0.0, 11.62, 32.14], [2.01, 10.46, 33.38], [2.01, 10.42, 36.16], [-0.0, 11.61, 37.43], [0.0, 13.95, 6.8], [0.0, 16.28, 8.07], [0.0, 16.27, 10.86], [0.0, 13.95, 12.13], [2.01, 15.11, 15.25], [0.0, 13.95, 16.52], [0.0, 13.95, 19.3], [2.01, 15.11, 20.57], [0.0, 13.95, 23.69], [0.0, 16.27, 24.96], [0.0, 16.27, 27.75], [0.0, 13.95, 29.02], [2.01, 15.11, 32.14], [0.0, 13.95, 33.41], [-0.0, 13.98, 36.21], [2.01, 15.1, 37.54], [2.02, 17.44, 6.8], [2.02, 19.76, 8.07], [2.01, 19.76, 10.86], [2.01, 17.43, 12.13], [0.0, 18.6, 15.25], [2.01, 17.43, 16.52], [2.01, 17.43, 19.3], [0.0, 18.6, 20.57], [2.01, 17.43, 23.69], [2.01, 19.76, 24.96], [2.01, 19.76, 27.75], [2.01, 17.43, 29.02], [0.0, 18.6, 32.14], [2.01, 17.43, 33.39], [2.01, 17.37, 36.18], [-0.0, 18.6, 37.4], [1.87, 10.06, 53.74], [3.88, 11.39, 52.51], [3.88, 8.74, 52.5], [1.87, 7.45, 51.25], [3.88, 10.07, 50.14], [1.86, 11.37, 48.85], [1.87, 8.76, 48.86], [3.88, 7.45, 47.57], [1.87, 10.06, 46.45], [3.88, 11.37, 45.14], [3.88, 8.76, 45.15], [1.87, 7.44, 43.87], [3.88, 10.05, 42.76], [1.87, 11.35, 41.52], [1.87, 8.76, 41.53], [3.89, 7.42, 40.29], [1.87, 4.83, 53.74], [3.88, 6.16, 52.51], [3.88, 3.51, 52.5], [1.87, 2.22, 51.25], [3.88, 4.84, 50.14], [1.86, 6.14, 48.85], [1.87, 3.53, 48.86], [3.88, 2.22, 47.57], [1.87, 4.83, 46.45], [3.88, 6.14, 45.15], [3.88, 3.52, 45.16], [1.87, 2.22, 43.87], [3.89, 4.82, 42.76], [1.88, 6.12, 41.53], [1.88, 3.54, 41.52], [3.89, 2.24, 40.25], [1.87, 20.52, 53.74], [3.88, 0.93, 52.51], [3.88, 19.2, 52.5], [1.87, 17.91, 51.25], [3.88, 20.53, 50.14], [1.86, 0.91, 48.85], [1.87, 19.22, 48.86], [3.88, 17.91, 47.57], [1.87, 20.52, 46.45], [3.88, 0.91, 45.14], [3.88, 19.21, 45.14], [1.87, 17.9, 43.86], [3.88, 20.54, 42.75], [1.87, 0.91, 41.52], [1.86, 19.24, 41.5], [3.87, 17.9, 40.36], [1.87, 15.29, 53.74], [3.88, 16.62, 52.51], [3.88, 13.97, 52.5], [1.87, 12.68, 51.25], [3.88, 15.3, 50.14], [1.86, 16.6, 48.85], [1.87, 13.99, 48.86], [3.88, 12.68, 47.57], [1.87, 15.29, 46.45], [3.88, 16.6, 45.15], [3.88, 13.99, 45.15], [1.87, 12.69, 43.87], [3.87, 15.29, 42.75], [1.86, 16.58, 41.47], [1.86, 14.0, 41.49], [3.87, 12.68, 40.34]], "largest_force_eV_per_A": 0.028}, "notes_on_the_results": {"warnings": ["The Fermi level has reached r²SCAN's own conduction band, whose carriers hold it back, so the barriers are less sure. The edges are read just behind the relaxed atoms.", "A negative barrier's size isn't reliable, since the edges were corrected after the charge had settled, and the k-mesh misses the band's extremum. It means that there is little or no barrier, and that the other is about the gap."]}, "run_times": ["structure search with the learned potential PET-MAD and D3 (160 atoms): 135 s on 16 vCPUs (AMD EPYC).", "r²SCAN+rVV10 potentials and edges of a bulk crystal in our DFT code (8 atoms): 7 s on 16 vCPUs (AMD EPYC).", "HSE06 band edges of a bulk crystal in our DFT code (8 atoms): 10 s on 16 vCPUs (AMD EPYC).", "r²SCAN+rVV10 relaxation of a slab in our DFT code, 3 runs (64 to 160 atoms): 97 to 863 s each on 16 vCPUs (AMD EPYC, Intel Xeon).", "r²SCAN+rVV10 single point of a slab in our DFT code (160 atoms): 386 s on 60 vCPUs (Intel Xeon).", "r²SCAN+rVV10 single point of a slab in our DFT code, 2 runs (64 to 96 atoms): 103 to 261 s each on 16 vCPUs (Intel Xeon)."]}